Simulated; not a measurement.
{"step": "CH3O* → CH3* + O*", "face": "NiSi₂(111)", "method": "r²SCAN+rVV10 single points in two plane-wave PAW programs, our DFT code and VASP 6.6.1 (at 600 eV, mostly on its GW or hard potentials, with real-space projectors and from a rough start in RPBE), on a saddle and the minima on its two sides, as rev-vdW-DF2 made them from a learned potential's path. They share the slab of 108 atoms, the k-mesh and the smearing. Both values are without spin, so that they can be compared. rev-vdW-DF2 found no moment at the saddle, though r²SCAN may have a lower, magnetic state. The minima needn't be the lowest states of the reactants and products, and a star marks what is adsorbed. This tests the programs, and says nothing of the functional's own error.", "bonded": {"before": "O to 1 Si", "top": "C to 1 Si; O to 1 Si", "after": "C to 1 Si; O to 1 Ni and 1 Si"}, "top_above_the_minimum_before_it_eV": {"our DFT code": 2.483, "VASP": 2.489, "difference": "0.006 eV, 0.2% of their mean size"}, "top_above_the_minimum_after_it_eV": {"our DFT code": 2.272, "VASP": 2.277, "difference": "0.005 eV, 0.2% of their mean size"}, "run_times": ["r²SCAN+rVV10 single point on a slab in our DFT code, with a search for lower electronic states, 3 runs (113 atoms): 142 to 255 s each on 16 vCPUs (AMD EPYC)."]}